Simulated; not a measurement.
{"formula": "Ta6Mo5Pd", "space_group": "Immm", "property": "orbital make-up of the electronic states", "method": {"name": "r²SCAN, with Löwdin's projections of the states", "program": "our DFT code", "known_error": "In our tests on 61 crystals, our DFT code and VASP agreed within 0.05 eV on a centre and 1 point on a share nine times in ten, but another choice of orbitals often changes a share by 10 to 60% of itself, and typically moves a centre by 0.1 eV, or by 0.3 for an early metal's d and 0.7 for a metal's p."}, "notes": ["Our DFT code projects the states on free atoms' orbitals, made orthogonal by Löwdin's method, and our own script averages over energy, so counts and shares are approximate.", "A shell's centre is the mean energy of the middle 80% of its filled states, over all its element's atoms, and its marks are the means around their 10% and 90% points. Its count includes its share of the bonds, so a formally empty shell has one too.", "Energies are from the Fermi level, and states are counted down to −12 eV, or −17 for Ta 5d and Mo 4d. A shell may have gaps between its marks, so its centre is a mean and needn't be a level. Weight in a distant band can pull a mark far out, and the centre too.", "Densities of states are of both spins, and are converged to about 5%, except beside narrow peaks and in dips. Those at the Fermi level are averaged over about 0.1 eV, so beside a steep edge they take in its tail.", "The rest of the states lies in shells that aren't named, such as most elements' outer s, or in no orbital, as between the atoms. Most metals' empty p shells aren't projected on, so their neighbours' counts and shares take in part of that weight.", "These states are calculated without spin–orbit coupling, which would split Ta 5d."], "values": {"filled_shells": {"Ta 5d": {"electrons_per_atom": 3.8, "centre_eV": -2.35, "lower_mark_eV": -4.5, "upper_mark_eV": -0.7}, "Mo 4d": {"electrons_per_atom": 5.4, "centre_eV": -2.16, "lower_mark_eV": -4.2, "upper_mark_eV": -0.6}, "Pd 4d": {"electrons_per_atom": 9.0, "centre_eV": -4.29, "lower_mark_eV": -5.1, "upper_mark_eV": -2.3}}, "states_at_the_fermi_level_per_eV_per_atom": 0.44, "mean_states_per_eV_per_atom_in_ranges_from_the_fermi_level": {"−1.5 to 0 eV": 1.04, "−0.3 to 0 eV": 0.56, "0 to 0.3 eV": 0.44, "0 to 1.5 eV": 0.52}, "shares_at_the_fermi_level_percent": {"Mo 4d": 47, "Ta 5d": 32, "Pd 4d": 4, "the rest": 17}, "states_at_the_fermi_level_per_eV_per_atom_of_its_element": {"Ta 5d": 0.29, "Mo 4d": 0.5, "Pd 4d": 0.2}}, "structure": {"cell": {"a": 4.55, "b": 6.424, "c": 13.623}, "sites": [["Ta", "4g", 0, 0.2414, 0], ["Ta", "8l", 0, 0.2542, 0.3306], ["Mo", "2b", 0, 0.5, 0.5], ["Mo", "4i", 0, 0, 0.1672], ["Mo", "4j", 0.5, 0, 0.3371], ["Pd", "2c", 0.5, 0.5, 0]], "relaxed_in": "r²SCAN", "starting_structure": "a guess, made by putting other elements into another crystal's structure, and relaxing or resizing it with learned potentials"}, "ground_state": {"method": "r²SCAN", "program": "our DFT code", "energy_above_hull_meV_per_atom": 7, "magnetic_order": "none"}, "notes_on_the_results": {"notes": ["Within 1.5 eV of the Fermi level the density of states, per eV and atom and averaged over about 0.1 eV, is highest (1.41) at −1.00 eV. It stays above half of that from −2.58 to −0.38 eV, which reaches beyond those 1.5 eV. Within 1.5 eV of the Fermi level it is lowest (0.33) at +0.85 eV."]}, "run_times": {"this_property": ["Our DFT code, r²SCAN single point with density of states (12 atoms, 8×8×8 k-mesh, 15×15×15 k-mesh for the density of states): 65 s on 16 vCPUs (AMD EPYC)."]}}